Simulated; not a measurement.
{"formula": "AgNb3S6", "space_group": "P6_3/mcm", "property": "plasma frequency and Fermi velocity", "method": {"name": "r²SCAN", "program": "The DFT code and BoltzTraP2 26.3.1", "known_error": "In our tests on 28 metals, its plasma frequencies missed the measured ones by 13% in the median and were mostly too high, most of all in the magnets Fe and FeSn, at 1.7 and 2.6 times the measured."}, "notes": ["BoltzTraP2 interpolated the bands from 768 irreducible k-points. The sums over the Fermi surface are at 300 K, without spin–orbit coupling. The plasma frequency is Drude's, unscreened. All electrons are taken to have one mean free path λ, which isn't calculated. Correlations that make electrons heavier are left out."], "values": {"plasma_frequency_eV": 2.49, "rms_fermi_velocity_1e5_m_per_s": 2.87, "resistivity_times_mean_free_path_1e-16_ohm_m2": 23.8, "lowest_plasma_frequency_eV": 0.92, "highest_plasma_frequency_eV": 2.98, "resistivity_times_mean_free_path_along_best_axis_1e-16_ohm_m2": 16.8, "resistivity_times_mean_free_path_along_worst_axis_1e-16_ohm_m2": 146}, "structure": {"cell": {"a": 5.853, "c": 13.407}, "sites": [["Ag", "2b", 0, 0, 0], ["Nb", "2a", 0, 0, 0.25], ["Nb", "4c", "1/3", "2/3", 0.25], ["S", "12k", 0.3381, 0, 0.1351]], "relaxed_in": "r²SCAN", "starting_structure": "a guess, made by putting other elements into another crystal's structure, and relaxing or resizing it with learned potentials"}, "ground_state": {"method": "r²SCAN", "program": "dft", "energy_above_hull_meV_per_atom": 0, "magnetic_order": "none"}, "notes_on_the_results": {"notes": ["The plasma frequency is 2.98 eV in the ab plane and 0.92 along c, with a root mean square of 2.49. On their own k-mesh, these sums have 0.58 states per eV and atom at the Fermi level.", "The resistivity times λ is 16.8 × 10⁻¹⁶ Ω m² in the ab plane and 146 along c, with a harmonic mean of 23.8."]}, "run_times": {"this_property": ["r²SCAN single point with band energies, 10 runs (20 atoms, 147 k-points): from 11 s (bands at 30 k-points) to 37 s (bands at 320 k-points) on 16 vCPUs (AMD EPYC), summing to 4.4 min.", "BoltzTraP2, band interpolation and Boltzmann transport, 5 runs (20 atoms, 7 bands): from 3 s (30 irreducible k-points) to 7 s (768 irreducible k-points) on 4 vCPUs (AMD EPYC), summing to 20 s.", "Together these used 72 vCPU-minutes."]}}